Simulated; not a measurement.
{"formula": "Ca4Bi2O9", "space_group": "P2_1/c", "property": "Bader charges", "method": {"name": "r²SCAN, with Bader's analysis of the density", "program": "our DFT code", "known_error": "In our tests on over 100 crystals, our DFT code's and VASP's mean charges of an element differed by 0.01 e in the median, and by about 0.3 e at most, in perchlorates, where our DFT code's match a calculation with all the electrons."}, "notes": ["Sites are numbered by element in the order of the structure's list, and are given only where an element's atoms differ by 0.05 e or more.", "A Bader charge is not an oxidation state: in a salt it's usually smaller, and in an alloy it also counts how the atoms share the space.", "Our own script averages the atoms' charges, and gives any maximum of the density on a bond between two like atoms of a non-metal or metalloid to those atoms.", "The values leave out spin–orbit coupling.", "The remaining notes are on the crystal's structure and ground state.", "The gap in r²SCAN is typically 20 to 30% too narrow, by our tests."], "structure": {"cell": {"a": 8.156, "b": 5.914, "c": 18.816, "beta": 115}, "sites": [["Ca", "4e", 0.0617, 0.0606, 0.8251], ["Ca", "4e", 0.1614, 0.5005, 0.1686], ["Ca", "4e", 0.2386, 0.5554, 0.0077], ["Ca", "4e", 0.4057, 0.057, 0.1671], ["Bi", "2a", 0, 0, 0], ["Bi", "2b", 0.5, 0, 0], ["Bi", "4e", 0.3323, 0.5073, 0.8366], ["O", "4e", 0.0989, 0.1992, 0.556], ["O", "4e", 0.1502, 0.0676, 0.3818], ["O", "4e", 0.1519, 0.6695, 0.6023], ["O", "4e", 0.1852, 0.1852, 0.2388], ["O", "4e", 0.2025, 0.7029, 0.2782], ["O", "4e", 0.2166, 0.5561, 0.4579], ["O", "4e", 0.465, 0.0535, 0.7008], ["O", "4e", 0.4865, 0.2059, 0.9041], ["O", "4e", 0.4837, 0.2104, 0.563]], "relaxed_in": "r²SCAN", "starting_structure": "a guess, made by putting other elements into another crystal's structure, and relaxing or resizing it with learned potentials"}, "values": {"mean_charges_e": {"Ca": 1.6, "Bi": 2.56, "O": -1.28}, "charges_of_unlike_sites_e": {"O1": -1.29, "O2": -1.27, "O3": -1.29, "O4": -1.33, "O5": -1.34, "O6": -1.24, "O7": -1.29, "O8": -1.24, "O9": -1.23}, "mean_basin_volumes_Å3": {"Ca": 11.9, "Bi": 12.7, "O": 14.8}}, "ground_state": {"method": "r²SCAN", "program": "our DFT code", "energy_above_hull_meV_per_atom": 0, "magnetic_order": "none"}, "run_times": {"this_property": ["Our DFT code, r²SCAN single point with Bader charges (60 atoms, 60 k-points): 42 s on 16 vCPUs (Intel Xeon)."]}}